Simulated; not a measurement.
{"series": "Adsorption of compounds of Al on AlN(10-10), with one NH₂ on each top Al and one H on each top N", "what_changes": "the ligands", "about": "These values are gathered from the members' own records, and the series may have further members that aren't given here. A pair of members is compared in the methods that have both. The methods disagree on it if two put it in opposite orders, each by more than any stated margin, and it's otherwise too close to tell if one is within that margin. Signs are counted likewise. A percentage is null where the mean size is within the margin. Agreement between methods doesn't show that they're right.", "quantities": [{"quantity": "adsorption energy, in eV", "methods_and_checks": ["Plane-wave PAW DFT, with one adsorbate in a periodic slab's cell. A learned potential proposed the poses, r²SCAN+rVV10 relaxed the best, and the other functionals took its lowest structure, which they relaxed again on metals and left as it was elsewhere, so another form may be lower in them. Each value is for the lowest structure found in which the adsorbate stays whole, counted from the clean slab and the free adsorbate, and is negative for binding. A member that reacted in every start, or in effect in its lowest structure, is missing. Reactions weren't searched for and no barrier was calculated, so a member with no remark on a lower product may be only metastable too. Members can also differ in their cell, as each one's coverage shows, and unlike surfaces in their slab's thickness and in how fully they're ended."], "members": [{"member": "AlCl3", "note": "1.1 per nm²; Al bonded to the surface's N at 1.96 Å, hydrogen-bonded; counted from the monomer, though its vapour can be largely dimers; its class is unchecked against measurements", "r²SCAN+rVV10": -2.47, "rev-vdW-DF2": -2.17, "RPBE-D3": -2.19, "HSE06-D3": -2.68, "ωB97M-V": -2.5}, {"member": "AlMe2Cl", "note": "1.1 per nm²; Al bonded to the surface's N at 1.97 Å, hydrogen-bonded; counted from the monomer, though its vapour can be largely dimers; its class is unchecked against measurements", "r²SCAN+rVV10": -1.83, "rev-vdW-DF2": -1.58, "RPBE-D3": -1.65, "HSE06-D3": -1.94, "ωB97M-V": -1.83}, {"member": "AlMe3", "note": "1.1 per nm²; Al bonded to the surface's N at 2.04 Å; counted from the monomer, though its vapour can be largely dimers; its class is unchecked against measurements", "r²SCAN+rVV10": -1.46, "rev-vdW-DF2": -1.23, "RPBE-D3": -1.32, "HSE06-D3": -1.53, "ωB97M-V": -1.46}], "agreement": {"margin": 0.05, "all methods": {"on_each_member's_sign": {"agree": 3, "disagree": 0}, "on_each_pair's_order": {"agree": 3, "disagree": 0}}, "rev-vdW-DF2 against r²SCAN+rVV10": {"on_each_member's_sign": {"agree": 3, "disagree": 0}, "on_each_pair's_order": {"agree": 3, "disagree": 0}, "mean_difference": 0.26, "mean_absolute_difference_as_percent_of_the_mean_size": 13.5, "mean_absolute_difference_in_changes_between_members_as_percent_of_their_mean_size": 6.9}, "RPBE-D3 against r²SCAN+rVV10": {"on_each_member's_sign": {"agree": 3, "disagree": 0}, "on_each_pair's_order": {"agree": 3, "disagree": 0}, "mean_difference": 0.2, "mean_absolute_difference_as_percent_of_the_mean_size": 10.4, "mean_absolute_difference_in_changes_between_members_as_percent_of_their_mean_size": 13.9}, "HSE06-D3 against r²SCAN+rVV10": {"on_each_member's_sign": {"agree": 3, "disagree": 0}, "on_each_pair's_order": {"agree": 3, "disagree": 0}, "mean_difference": -0.13, "mean_absolute_difference_as_percent_of_the_mean_size": 6.8, "mean_absolute_difference_in_changes_between_members_as_percent_of_their_mean_size": 13.9}, "ωB97M-V against r²SCAN+rVV10": {"on_each_member's_sign": {"agree": 3, "disagree": 0}, "on_each_pair's_order": {"agree": 3, "disagree": 0}, "mean_difference": -0.01, "mean_absolute_difference_as_percent_of_the_mean_size": 0.5, "mean_absolute_difference_in_changes_between_members_as_percent_of_their_mean_size": 3.0}}}]}